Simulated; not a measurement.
{"material": "Cmcm InBr(010) on P-4m2 AlInAs₂(100) [zincblende (110)]", "family": "junctions of semiconductors and insulators", "design": {"substrate": "AlInAs2", "film": "InBr", "fit": 1}, "method": "One abrupt interface between two stoichiometric slabs in vacuum, at 0 K, with the film strained to the substrate. Indices are on the axes of each space group's standard setting. Each crystal was relaxed beforehand in r²SCAN+rVV10 in VASP. The learned potential PET-MAD ranked its faces and endings, and with D3 chose the arrangement, and but for magnetic metals and some other magnets set the film's thinning and inner displacements and each slab's far face, which DFT holds as they are. r²SCAN+rVV10 in our DFT code (PAW, 480 eV, dipole correction) relaxed up to 6 Å on each side of the interface, and the same atoms of each slab alone, for up to three pairs of endings. The values are those of the pair with the highest work of separation less the cost of its two cuts, which is the potential's less what the bare slabs gain in DFT. Band edges are those of the unstrained bulk crystals in HSE06, plus any spin–orbit shift from r²SCAN in VASP, lined up by the atoms' potentials in each slab's middle, and followed to the interface along any field there.", "check_against_measurements": {"summary": "The valence offsets were compared with published measurements on 103 pairs, whatever face was measured, and the conduction offsets on 40, many of them derived from measured gaps. They were 0.91 and 0.93 eV off (root mean square). Half of the valence offsets were within 0.38 eV, but 19 missed by over 1 eV, and the worst by 3.9 eV. Sorted afterwards, those with a face that is said to be made neutral by a partly filled plane, or with a warning of a field, did no better than predicting no change, and those with a gap of over 6 eV were about 1.2 eV off. The work and the dipole are unchecked. About a fifth of the library was added after this comparison: most of its magnets, ordered alloys and semimetals, every crystal of over 24 atoms, and those with Pr, Nd or a noble gas.", "properties": {"valence offset": {"bar": "missed, with a mean error in a change of 0.92 eV, against a bar of 0.35 and 1.76 for predicting no change", "least_change_taken_as_resolved": "0.95 eV"}, "conduction offset": {"bar": "missed, with a mean error in a change of 0.70 eV, against a bar of 0.35 and 1.42 for predicting no change", "least_change_taken_as_resolved": "0.95 eV"}}}, "known_limit": "Our DFT code often warns that a k-mesh, which is shifted off Γ, lacks the crystal's symmetry. For 107 bulk crystals with that warning, the HSE06 gaps were within 0.1 eV of VASP's. Its effect on the slabs is untested.", "warnings": ["Under this face, AlInAs₂'s ordered cell has planes with unlike shares of In and Al, where a random alloy's are alike. So its bare levels and the values belong to this ordering and ending, and needn't be the alloy's.", "AlInAs₂ is a small ordered cell, which stands for a crystal whose mixed atoms are usually disordered. Its gap and band edges may differ from a random one's by a few tenths of an eV.", "Nothing tests how far the two crystals would react in time, or whether this interface could be grown. Other faces, endings or oxygen contents can give very different values."], "caution": "Some of these results are doubtful; see the notes after them.", "substrate": {"formula": "AlInAs2", "space_group": "P-4m2", "lattice_lengths_A": [4.14, 4.14, 5.898], "face": "(100)", "cells_in_the_ending": 1, "outer_planes_before_relaxing": "InAs, AlAs at 2.1 Å", "on_the_relaxed_bare_face": "each element's outermost atom lies at a depth of 0.0 Å for As, 0.7 Å for In and 2.2 Å for Al", "hse06_gap_eV": 1.4, "r2scan_rvv10_gap_without_spin_orbit_coupling_eV": 1.22, "spin_orbit_coupling_included": true, "bare_ionisation_energy_eV": 5.33, "bare_electron_affinity_eV": 3.93}, "film": {"formula": "InBr", "space_group": "Cmcm", "lattice_lengths_A": [4.499, 12.216, 4.54], "face": "(010)", "cells_in_the_ending": 1, "outer_planes_before_relaxing": "In, Br at 0.6 Å, Br at 3.0 Å", "on_the_relaxed_bare_face": "each element's outermost atom lies at a depth of 0.0 Å for In and 0.6 Å for Br", "note": "The lattice lengths are the unstrained crystal's, and the bare levels the strained film's.", "hse06_gap_eV": 1.31, "r2scan_rvv10_gap_without_spin_orbit_coupling_eV": 1.1, "spin_orbit_coupling_included": true, "bare_ionisation_energy_eV": 4.47, "bare_electron_affinity_eV": 3.16}, "fit": "6 cells of InBr(010) on 5 of AlInAs₂(100), with [201] along [02-1], in 122.1 Å² and 216 atoms; the film is strained by +2.2% and −2.5% in the plane and +0.4% along its normal", "values": {"valence_offset_eV": 0.24, "conduction_offset_eV": 0.15, "work_of_separation_J_per_m2": 0.4, "shortest_distance_across_A": 2.72, "interface_dipole_eV": -0.63, "alignment": "between types I and II, as the two conduction edges are nearly level"}, "standard_errors": {"work_of_separation_J_per_m2": 0.02, "valence_offset_eV": 0.07, "conduction_offset_eV": 0.07, "interface_dipole_eV": 0.01, "shortest_distance_across_A": 0.15}, "definitions": {"valence_offset_eV": "The film's valence edge less the substrate's.", "conduction_offset_eV": "The film's conduction edge less the substrate's.", "work_of_separation_J_per_m2": "The energy to part the interface into two relaxed slabs, with the film still strained.", "shortest_distance_across_A": "The shortest distance between an atom of the substrate and one of the film.", "interface_dipole_eV": "How far joining raises the film's levels against the substrate's, from where a common vacuum level puts them.", "standard_errors": "Rough allowances for tied endings, a field in a slab, charge in r²SCAN's bands or a semimetal's gap on the k-mesh. They aren't statistical, and leave out the method's own error."}, "search": ["the learned potential PET-MAD, with D3's dispersion, relaxed 32 placings of 2 pairs of endings, and has a work of separation of 0.35 J/m² for this one", "AlInAs₂ ends, before relaxing and in one cell of its face, in InAs, AlAs at 2.1 Å", "InBr ends, before relaxing and in one cell of its face, in In, Br at 0.6 Å, Br at 3.0 Å", "AlInAs₂'s indices are on its ordered cell's axes, and its (100) is the (110) face of its parent zincblende"], "other_endings": ["in the same DFT with AlInAs₂ ending in AlAs, InAs at 2.1 Å, which ranks 0.04 J/m² behind: valence offset +0.37 eV, conduction offset +0.28 eV, dipole −0.61 eV and work of separation 0.36 J/m², with a bare ionisation energy of 5.45 eV for AlInAs₂ and Br–Al nearest across (its joined cell's furthest atom, of Br, moved 1.93 Å; less sure, for a rearranged joined cell)", "another pair of endings ties with the first, in this ranking or in the potential's alone, so its values could have come first"], "bonding": "shortest distance across 2.72 Å (In–As, the film's atom first); contacts within 1.17 times their covalent radii and 0.7 Å of both atoms' shortest: In–As 3.3 per nm² at 2.72–2.95 Å, In–In 3.3 per nm² at 2.87–3.08 Å, Br–In 0.8 per nm² at 2.95 Å", "structure": {"cell_A": [[-8.28, 5.898, 0.0], [-4.14, -11.796, 0.0], [0.0, 0.0, 61.44]], "symbols": "Al As In As Al As In As Al As In As Al As In As Al As In As Al As In As Al As In As Al As In As Al As In As Al As In As Al As In As Al As In As Al As In As Al As In As Al As In As Al As In As Al As In As Al As In As Al As In As Al As In As Al As In As Al As In As Al As In As Al As In As Al As In As Al As In As Al As In As Al As In As Al As In As Al As In As In Br Br In In Br Br In In Br Br In In Br Br In In Br Br In In Br Br In In Br Br In In Br Br In In Br Br In In Br Br In In Br Br In In Br Br In In Br Br In In Br Br In In Br Br In In Br Br In In Br Br In In Br Br In In Br Br In In Br Br In In Br Br In In Br Br In In Br Br In In Br Br In", "substrate_atoms": 120, "positions_from_the_learned_potential_A": [[-6.21, -3.34, 7.47], [-8.28, -4.43, 6.73], [-8.28, -5.86, 8.96], [-6.21, -1.58, 9.14], [-6.21, -2.97, 11.18], [-8.28, -4.32, 11.13], [-8.28, -5.9, 13.23], [-6.21, -1.6, 13.23], [-6.21, -2.95, 15.3], [-8.28, -4.3, 15.3], [-8.28, -5.9, 17.36], [-6.21, -1.6, 17.36], [-6.21, -2.95, 19.43], [-8.28, -4.3, 19.43], [-8.28, -5.9, 21.5], [-6.21, -1.6, 21.5], [-6.21, -2.95, 23.57], [-8.28, -4.3, 23.57], [-8.27, -5.88, 25.65], [-6.2, -1.62, 25.65], [-6.22, -2.84, 27.81], [-8.27, -4.24, 27.74], [-8.25, -6.19, 29.44], [-6.27, -1.59, 29.95], [-6.21, 2.56, 7.47], [-8.28, 1.47, 6.73], [-8.28, 0.03, 8.96], [-6.21, 4.32, 9.14], [-6.21, 2.93, 11.18], [-8.28, 1.58, 11.13], [-8.28, 0.0, 13.23], [-6.21, 4.3, 13.23], [-6.21, 2.95, 15.3], [-8.28, 1.6, 15.3], [-8.28, 0.0, 17.36], [-6.21, 4.3, 17.36], [-6.21, 2.95, 19.43], [-8.28, 1.6, 19.43], [-8.28, 0.0, 21.5], [-6.21, 4.3, 21.5], [-6.21, 2.95, 23.57], [-8.28, 1.6, 23.57], [-8.26, -0.02, 25.63], [-6.18, 4.28, 25.65], [-6.21, 2.86, 27.68], [-8.29, 1.55, 27.71], [-8.31, 0.06, 29.89], [-6.25, 4.17, 29.73], [-2.07, -3.34, 7.47], [-4.14, -4.43, 6.73], [-4.14, -5.86, 8.96], [-2.07, -1.58, 9.14], [-2.07, -2.97, 11.18], [-4.14, -4.32, 11.13], [-4.14, -5.9, 13.23], [-2.07, -1.6, 13.23], [-2.07, -2.95, 15.3], [-4.14, -4.3, 15.3], [-4.14, -5.9, 17.36], [-2.07, -1.6, 17.36], [-2.07, -2.95, 19.43], [-4.14, -4.3, 19.43], [-4.14, -5.9, 21.5], [-2.07, -1.6, 21.5], [-2.07, -2.95, 23.57], [-4.14, -4.3, 23.57], [-4.16, -5.83, 25.7], [-2.08, -1.6, 25.62], [-2.0, -2.91, 27.69], [-4.14, -4.22, 27.84], [-4.27, -6.23, 29.51], [-1.91, -1.58, 29.75], [-6.21, -9.24, 7.47], [-4.14, 1.47, 6.73], [-4.14, 0.03, 8.96], [-6.21, -7.48, 9.14], [-6.21, -8.86, 11.18], [-4.14, 1.58, 11.13], [-4.14, 0.0, 13.23], [-6.21, -7.5, 13.23], [-6.21, -8.85, 15.3], [-4.14, 1.6, 15.3], [-4.14, 0.0, 17.36], [-6.21, -7.5, 17.36], [-6.21, -8.85, 19.43], [-4.14, 1.6, 19.43], [-4.14, 0.0, 21.5], [-6.21, -7.5, 21.5], [-6.21, -8.85, 23.57], [-4.14, 1.6, 23.57], [-4.15, 0.0, 25.66], [-6.2, -7.48, 25.63], [-6.25, -8.85, 27.68], [-4.13, 1.53, 27.8], [-4.1, -0.14, 29.87], [-6.29, -7.78, 29.86], [-10.35, -3.34, 7.47], [-4.14, -10.33, 6.73], [-4.14, -11.76, 8.96], [-10.35, -1.58, 9.14], [-10.35, -2.97, 11.18], [-4.14, -10.22, 11.13], [0.0, 0.0, 13.23], [-10.35, -1.6, 13.23], [-10.35, -2.95, 15.3], [-4.14, -10.2, 15.3], [0.0, 0.0, 17.36], [-10.35, -1.6, 17.36], [-10.35, -2.95, 19.43], [-4.14, -10.2, 19.43], [0.0, 0.0, 21.5], [-10.35, -1.6, 21.5], [-10.35, -2.95, 23.57], [-4.14, -10.2, 23.57], [-8.26, 5.87, 25.63], [-10.37, -1.56, 25.59], [-10.35, -2.9, 27.63], [-4.13, -10.14, 27.64], [-12.29, -5.86, 29.68], [-10.33, -1.67, 29.73], [-2.96, -5.38, 54.71], [-1.92, -2.43, 54.08], [-5.02, -1.44, 51.7], [-1.94, -2.43, 51.09], [-4.01, -3.41, 48.52], [-2.97, -0.46, 47.91], [-4.0, -3.41, 45.53], [-2.98, -0.46, 44.92], [-2.98, -5.37, 42.39], [-1.93, -2.43, 41.77], [-5.04, -1.45, 39.39], [-1.94, -2.43, 38.78], [-3.71, -3.29, 36.01], [-3.08, -0.0, 34.88], [-3.21, -3.31, 33.0], [-3.78, 1.16, 32.43], [-5.03, -1.45, 54.71], [-3.99, 1.5, 54.08], [-7.09, 2.49, 51.7], [-4.01, 1.5, 51.09], [-6.08, 0.53, 48.52], [-5.04, 3.47, 47.91], [-6.07, 0.52, 45.53], [-5.05, 3.47, 44.92], [-5.05, -1.44, 42.39], [-4.0, 1.5, 41.77], [-7.11, 2.49, 39.39], [-4.01, 1.5, 38.78], [-6.15, 0.51, 36.15], [-5.19, 3.46, 35.71], [-6.5, 0.32, 33.26], [-5.31, 3.65, 32.32], [-9.17, -3.42, 54.71], [-8.13, -0.47, 54.08], [-2.95, -5.37, 51.7], [-8.15, -0.46, 51.09], [-10.22, -1.44, 48.52], [-9.18, 1.5, 47.91], [-10.21, -1.45, 45.53], [-9.19, 1.5, 44.92], [-9.19, -3.41, 42.39], [-8.14, -0.46, 41.77], [-2.97, -5.38, 39.39], [-8.15, -0.46, 38.78], [-10.23, -1.53, 36.24], [-9.22, 1.37, 35.81], [-10.31, -1.68, 33.27], [-9.24, 2.38, 31.39], [-0.89, 0.51, 54.71], [-3.99, -8.33, 54.08], [-7.09, -7.34, 51.7], [-4.01, -8.33, 51.09], [-6.08, -9.3, 48.52], [-5.04, -6.36, 47.91], [-6.07, -9.31, 45.53], [-5.05, -6.36, 44.92], [-0.91, 0.53, 42.39], [-4.0, -8.33, 41.77], [-7.11, -7.34, 39.39], [-4.01, -8.33, 38.78], [-5.91, -9.29, 36.06], [-5.05, -5.96, 35.38], [-5.62, -8.99, 33.19], [-4.49, -6.08, 32.58], [-7.1, -7.35, 54.71], [-6.06, -4.4, 54.08], [-9.16, -3.4, 51.7], [-6.08, -4.39, 51.09], [-8.15, -5.37, 48.52], [-7.11, -2.43, 47.91], [-8.14, -5.38, 45.53], [-7.12, -2.43, 44.92], [-7.12, -7.34, 42.39], [-6.07, -4.39, 41.77], [-9.18, -3.41, 39.39], [-6.08, -4.4, 38.78], [-8.29, -5.33, 36.32], [-7.38, -2.48, 35.88], [-8.68, -5.22, 32.15], [-6.46, -2.76, 32.66], [-7.1, 2.48, 54.71], [-10.2, -6.36, 54.08], [-0.88, 0.53, 51.7], [-10.22, -6.36, 51.09], [-8.15, 4.46, 48.52], [-11.25, -4.39, 47.91], [-8.14, 4.45, 45.53], [-11.26, -4.4, 44.92], [-7.12, 2.49, 42.39], [-10.21, -6.36, 41.77], [-0.9, 0.52, 39.39], [-10.22, -6.36, 38.78], [-8.05, 4.38, 36.16], [-11.2, -4.57, 35.61], [-7.99, 4.18, 33.11], [-11.2, -3.73, 31.4]], "relaxed_positions_A": [[-6.21, -3.34, 7.47], [-8.28, -4.43, 6.73], [-8.28, -5.86, 8.96], [-6.21, -1.58, 9.14], [-6.21, -2.97, 11.18], [-8.28, -4.32, 11.13], [-8.28, -5.9, 13.23], [-6.21, -1.6, 13.23], [-6.21, -2.95, 15.3], [-8.28, -4.3, 15.3], [-8.28, -5.9, 17.36], [-6.21, -1.6, 17.36], [-6.21, -2.95, 19.43], [-8.28, -4.3, 19.43], [-8.28, -5.9, 21.5], [-6.21, -1.6, 21.5], [-6.21, -2.95, 23.57], [-8.28, -4.3, 23.57], [-8.27, -5.88, 25.66], [-6.2, -1.63, 25.65], [-6.22, -2.84, 27.81], [-8.28, -4.23, 27.75], [-8.25, -6.17, 29.46], [-6.26, -1.6, 29.95], [-6.21, 2.56, 7.47], [-8.28, 1.47, 6.73], [-8.28, 0.03, 8.96], [-6.21, 4.32, 9.14], [-6.21, 2.93, 11.18], [-8.28, 1.58, 11.13], [-8.28, 0.0, 13.23], [-6.21, 4.3, 13.23], [-6.21, 2.95, 15.3], [-8.28, 1.6, 15.3], [-8.28, 0.0, 17.36], [-6.21, 4.3, 17.36], [-6.21, 2.95, 19.43], [-8.28, 1.6, 19.43], [-8.28, 0.0, 21.5], [-6.21, 4.3, 21.5], [-6.21, 2.95, 23.57], [-8.28, 1.6, 23.57], [-8.26, -0.02, 25.63], [-6.19, 4.28, 25.65], [-6.21, 2.86, 27.68], [-8.29, 1.54, 27.71], [-8.32, 0.03, 29.91], [-6.25, 4.17, 29.74], [-2.07, -3.34, 7.47], [-4.14, -4.43, 6.73], [-4.14, -5.86, 8.96], [-2.07, -1.58, 9.14], [-2.07, -2.97, 11.18], [-4.14, -4.32, 11.13], [-4.14, -5.9, 13.23], [-2.07, -1.6, 13.23], [-2.07, -2.95, 15.3], [-4.14, -4.3, 15.3], [-4.14, -5.9, 17.36], [-2.07, -1.6, 17.36], [-2.07, -2.95, 19.43], [-4.14, -4.3, 19.43], [-4.14, -5.9, 21.5], [-2.07, -1.6, 21.5], [-2.07, -2.95, 23.57], [-4.14, -4.3, 23.57], [-4.16, -5.83, 25.71], [-2.08, -1.6, 25.62], [-2.0, -2.91, 27.69], [-4.14, -4.22, 27.85], [-4.29, -6.21, 29.56], [-1.92, -1.57, 29.75], [-6.21, -9.24, 7.47], [-4.14, 1.47, 6.73], [-4.14, 0.03, 8.96], [-6.21, -7.48, 9.14], [-6.21, -8.86, 11.18], [-4.14, 1.58, 11.13], [-4.14, 0.0, 13.23], [-6.21, -7.5, 13.23], [-6.21, -8.85, 15.3], [-4.14, 1.6, 15.3], [-4.14, 0.0, 17.36], [-6.21, -7.5, 17.36], [-6.21, -8.85, 19.43], [-4.14, 1.6, 19.43], [-4.14, 0.0, 21.5], [-6.21, -7.5, 21.5], [-6.21, -8.85, 23.57], [-4.14, 1.6, 23.57], [-4.15, -0.0, 25.66], [-6.2, -7.48, 25.62], [-6.26, -8.84, 27.67], [-4.13, 1.52, 27.79], [-4.11, -0.11, 29.9], [-6.3, -7.79, 29.86], [-10.35, -3.34, 7.47], [-4.14, -10.33, 6.73], [-4.14, -11.76, 8.96], [-10.35, -1.58, 9.14], [-10.35, -2.97, 11.18], [-4.14, -10.22, 11.13], [0.0, 0.0, 13.23], [-10.35, -1.6, 13.23], [-10.35, -2.95, 15.3], [-4.14, -10.2, 15.3], [0.0, 0.0, 17.36], [-10.35, -1.6, 17.36], [-10.35, -2.95, 19.43], [-4.14, -10.2, 19.43], [0.0, 0.0, 21.5], [-10.35, -1.6, 21.5], [-10.35, -2.95, 23.57], [-4.14, -10.2, 23.57], [-8.27, 5.87, 25.64], [-10.37, -1.55, 25.59], [-10.37, -2.9, 27.63], [-4.15, -10.15, 27.65], [-12.3, -5.84, 29.73], [-10.36, -1.68, 29.75], [-2.98, -5.33, 54.67], [-1.93, -2.38, 54.04], [-5.04, -1.38, 51.66], [-1.96, -2.38, 51.05], [-4.03, -3.35, 48.48], [-2.98, -0.41, 47.86], [-4.02, -3.36, 45.48], [-2.99, -0.41, 44.87], [-2.99, -5.32, 42.34], [-1.95, -2.38, 41.73], [-5.05, -1.39, 39.35], [-1.96, -2.38, 38.74], [-3.7, -3.24, 36.03], [-3.07, 0.07, 34.82], [-3.18, -3.24, 33.02], [-3.77, 1.24, 32.41], [-5.05, -1.4, 54.67], [-4.0, 1.55, 54.04], [-7.11, 2.55, 51.66], [-4.03, 1.56, 51.05], [-6.1, 0.58, 48.48], [-5.05, 3.52, 47.86], [-6.09, 0.57, 45.48], [-5.06, 3.52, 44.87], [-5.06, -1.39, 42.34], [-4.02, 1.56, 41.73], [-7.12, 2.54, 39.35], [-4.03, 1.56, 38.74], [-6.19, 0.49, 36.14], [-5.18, 3.52, 35.63], [-6.49, 0.24, 33.23], [-5.33, 3.66, 32.32], [-9.19, -3.36, 54.67], [-8.14, -0.41, 54.04], [-2.97, -5.32, 51.66], [-8.17, -0.41, 51.05], [-10.24, -1.39, 48.48], [-9.19, 1.56, 47.86], [-10.23, -1.39, 45.48], [-9.2, 1.56, 44.87], [-9.2, -3.35, 42.34], [-8.16, -0.41, 41.73], [-2.98, -5.32, 39.35], [-8.17, -0.41, 38.74], [-10.2, -1.52, 36.26], [-9.23, 1.4, 35.76], [-10.29, -1.69, 33.28], [-9.24, 2.37, 31.38], [-0.91, 0.57, 54.67], [-4.0, -8.28, 54.04], [-7.11, -7.28, 51.66], [-4.03, -8.27, 51.05], [-6.1, -9.25, 48.48], [-5.05, -6.31, 47.86], [-6.09, -9.26, 45.48], [-5.06, -6.31, 44.87], [-0.92, 0.58, 42.34], [-4.02, -8.27, 41.73], [-7.12, -7.29, 39.35], [-4.03, -8.27, 38.74], [-5.88, -9.29, 36.06], [-4.99, -5.95, 35.35], [-5.54, -8.93, 33.15], [-4.43, -5.99, 32.63], [-7.12, -7.3, 54.67], [-6.07, -4.34, 54.04], [-9.18, -3.35, 51.66], [-6.1, -4.34, 51.05], [-8.17, -5.32, 48.48], [-7.12, -2.38, 47.86], [-8.16, -5.32, 45.48], [-7.13, -2.38, 44.87], [-7.13, -7.28, 42.34], [-6.09, -4.34, 41.73], [-9.19, -3.36, 39.35], [-6.1, -4.34, 38.74], [-8.32, -5.33, 36.26], [-7.34, -2.44, 35.85], [-8.69, -5.34, 32.26], [-6.43, -2.76, 32.66], [-7.12, 2.53, 54.67], [-10.21, -6.31, 54.04], [-0.9, 0.58, 51.66], [-10.24, -6.31, 51.05], [-8.17, 4.51, 48.48], [-11.26, -4.34, 47.86], [-8.16, 4.51, 45.48], [-11.27, -4.34, 44.87], [-7.13, 2.55, 42.34], [-10.23, -6.31, 41.73], [-0.91, 0.57, 39.35], [-10.24, -6.31, 38.74], [-8.02, 4.38, 36.18], [-11.2, -4.55, 35.57], [-7.99, 4.19, 33.11], [-11.26, -3.68, 31.45]], "largest_force_eV_per_A": 0.023}, "notes_on_the_results": {"warnings": ["The joined cell has rearranged, moving an atom of In in InBr by 1.8 Å, and another search could end elsewhere.", "The crystals have begun to react or mix, and the values include that. These atoms have lost at least half of their shortest bonds to their own crystal, and are bonded to the other: 1 In of InBr (from Br to As)."]}, "run_times": ["structure search with the learned potential PET-MAD and D3 (216 atoms): 379 s on 16 vCPUs (AMD EPYC).", "r²SCAN+rVV10 potentials and edges of a bulk crystal in our DFT code, 2 runs (4 atoms): 4 to 7 s each on 16 vCPUs (AMD EPYC).", "HSE06 band edges of a bulk crystal in our DFT code, 2 runs (4 atoms): 7 to 8 s each on 16 vCPUs (AMD EPYC).", "r²SCAN+rVV10 relaxation of a slab in our DFT code, 5 runs (96 to 216 atoms): 29 to 794 s each on 16 vCPUs (AMD EPYC).", "r²SCAN+rVV10 single point of a slab in our DFT code, 5 runs (96 to 216 atoms): 23 to 338 s each on 16 vCPUs (AMD EPYC, Intel Xeon)."]}